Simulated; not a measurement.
{"material": "C2/c Ta₂O₅(110) on P4/nmm SnO(001)", "family": "junctions of semiconductors and insulators", "design": {"substrate": "SnO", "film": "Ta2O5", "fit": 1}, "method": "One abrupt interface between two stoichiometric slabs in vacuum, at 0 K, with the film strained to the substrate. Indices are on the axes of each space group's standard setting. Each crystal was relaxed beforehand in r²SCAN+rVV10 in VASP. The learned potential PET-MAD ranked its faces and endings, and with D3 chose the arrangement, and but for magnetic metals and some other magnets set the film's thinning and inner displacements and each slab's far face, which DFT holds as they are. r²SCAN+rVV10 in our DFT code (PAW, 480 eV, dipole correction) relaxed up to 6 Å on each side of the interface, and the same atoms of each slab alone, for up to three pairs of endings. The values are those of the pair with the highest work of separation less the cost of its two cuts, which is the potential's less what the bare slabs gain in DFT. Band edges are those of the unstrained bulk crystals in HSE06, plus any spin–orbit shift from r²SCAN in VASP, lined up by the atoms' potentials in each slab's middle, and followed to the interface along any field there.", "check_against_measurements": {"summary": "The valence offsets were compared with published measurements on 103 pairs, whatever face was measured, and the conduction offsets on 40, many of them derived from measured gaps. They were 0.91 and 0.93 eV off (root mean square). Half of the valence offsets were within 0.38 eV, but 19 missed by over 1 eV, and the worst by 3.9 eV. Sorted afterwards, those with a face that is said to be made neutral by a partly filled plane, or with a warning of a field, did no better than predicting no change, and those with a gap of over 6 eV were about 1.2 eV off. The work and the dipole are unchecked. About a fifth of the library was added after this comparison: most of its magnets, ordered alloys and semimetals, every crystal of over 24 atoms, and those with Pr, Nd or a noble gas.", "properties": {"valence offset": {"bar": "missed, with a mean error in a change of 0.92 eV, against a bar of 0.35 and 1.76 for predicting no change", "least_change_taken_as_resolved": "0.95 eV"}, "conduction offset": {"bar": "missed, with a mean error in a change of 0.70 eV, against a bar of 0.35 and 1.42 for predicting no change", "least_change_taken_as_resolved": "0.95 eV"}}}, "known_limit": "Our DFT code often warns that a k-mesh, which is shifted off Γ, lacks the crystal's symmetry. For 107 bulk crystals with that warning, the HSE06 gaps were within 0.1 eV of VASP's. Its effect on the slabs is untested.", "warnings": ["This is the B form of Ta₂O₅, which is made under pressure, and not the form of usual films.", "Nothing tests how far the two crystals would react in time, or whether this interface could be grown. Other faces, endings or oxygen contents can give very different values."], "caution": "Some of these results are doubtful; see the notes after them.", "substrate": {"formula": "SnO", "space_group": "P4/nmm", "lattice_lengths_A": [3.797, 3.797, 4.771], "face": "(001)", "cells_in_the_ending": 1, "outer_planes_before_relaxing": "Sn, O₂ at 1.2 Å, Sn at 2.3 Å", "on_the_relaxed_bare_face": "each element's outermost atom lies at a depth of 0.0 Å for Sn and 1.2 Å for O", "hse06_gap_eV": 0.24, "r2scan_rvv10_gap_without_spin_orbit_coupling_eV": -0.01, "spin_orbit_coupling_included": true, "bare_ionisation_energy_eV": 4.38, "bare_electron_affinity_eV": 4.13}, "film": {"formula": "Ta2O5", "space_group": "C2/c", "lattice_lengths_A": [12.798, 4.838, 5.511], "face": "(110)", "cells_in_the_ending": 1, "outer_planes_before_relaxing": "TaO₂, O₂ at 1.0 Å, TaO at 1.4 Å, TaO at 2.2 Å", "on_the_relaxed_bare_face": "each element's outermost atom lies at a depth of 0.0 Å for O and 0.6 Å for Ta", "note": "The lattice lengths are the unstrained crystal's, and the bare levels the strained film's.", "hse06_gap_eV": 4.69, "r2scan_rvv10_gap_without_spin_orbit_coupling_eV": 3.68, "spin_orbit_coupling_included": true, "bare_ionisation_energy_eV": 7.53, "bare_electron_affinity_eV": 2.85}, "fit": "2 cells of Ta₂O₅(110) on 5 of SnO(001), with [001] along [110], in 72.1 Å² and 212 atoms; the film is strained by +1.5% and −3.1% in the plane and +1.2% along its normal", "values": {"valence_offset_eV": -2.34, "conduction_offset_eV": 2.1, "work_of_separation_J_per_m2": 0.52, "shortest_distance_across_A": 2.94, "interface_dipole_eV": 0.82, "alignment": "straddling (type I), with the lower conduction edge in SnO and the higher valence edge in SnO"}, "standard_errors": {}, "definitions": {"valence_offset_eV": "The film's valence edge less the substrate's.", "conduction_offset_eV": "The film's conduction edge less the substrate's.", "work_of_separation_J_per_m2": "The energy to part the interface into two relaxed slabs, with the film still strained.", "shortest_distance_across_A": "The shortest distance between an atom of the substrate and one of the film.", "interface_dipole_eV": "How far joining raises the film's levels against the substrate's, from where a common vacuum level puts them."}, "search": ["the learned potential PET-MAD, with D3's dispersion, relaxed 32 placings, and has a work of separation of 0.52 J/m² for this one", "SnO ends, before relaxing and in one cell of its face, in Sn, O₂ at 1.2 Å, Sn at 2.3 Å", "Ta₂O₅ ends, before relaxing and in one cell of its face, in TaO₂, O₂ at 1.0 Å, TaO at 1.4 Å, TaO at 2.2 Å"], "other_endings": [], "bonding": "shortest distance across 2.94 Å (O–Sn, the film's atom first); contacts within 1.17 times their covalent radii and 0.7 Å of both atoms' shortest: Ta–Sn 2.8 per nm² at 2.98–2.99 Å", "structure": {"cell_A": [[3.797, 3.797, 0.0], [-11.392, 7.594, 0.0], [0.0, 0.0, 56.0]], "symbols": "Sn O O Sn Sn O O Sn Sn O O Sn Sn O O Sn Sn O O Sn Sn O O Sn Sn O O Sn Sn O O Sn Sn O O Sn Sn O O Sn Sn O O Sn Sn O O Sn Sn O O Sn Sn O O Sn Sn O O Sn Sn O O Sn Sn O O Sn Sn O O Sn Sn O O Sn Sn O O Sn Sn O O Sn Sn O O Sn Sn O O Sn Sn O O Sn Sn O O Sn O Ta O O O Ta O O Ta O O O Ta O O Ta O O O Ta O O Ta O O O Ta O O Ta O O O Ta O O Ta O O O Ta O O Ta O O O Ta O O Ta O O O Ta O O Ta O O O Ta O O Ta O O O Ta O O Ta O O O Ta O O Ta O O O Ta O O Ta O O O Ta O O Ta O O O Ta O O Ta O O O Ta O O Ta O O O Ta O", "substrate_atoms": 100, "positions_from_the_learned_potential_A": [[-7.6, 9.5, 7.19], [-7.6, 7.6, 8.35], [-5.7, 9.5, 8.35], [-5.7, 7.6, 9.5], [-7.59, 9.49, 12.1], [-7.59, 7.59, 13.25], [-5.7, 9.49, 13.25], [-5.7, 7.59, 14.4], [-7.59, 9.49, 16.87], [-7.59, 7.59, 18.02], [-5.7, 9.49, 18.02], [-5.7, 7.59, 19.17], [-7.59, 9.49, 21.64], [-7.59, 7.59, 22.79], [-5.7, 9.49, 22.79], [-5.7, 7.59, 23.94], [-7.56, 9.53, 26.83], [-7.46, 7.67, 27.97], [-5.6, 9.56, 27.91], [-5.5, 7.6, 28.8], [-3.8, 5.7, 7.19], [-3.8, 3.8, 8.35], [-1.9, 5.7, 8.35], [-1.9, 3.8, 9.5], [-3.8, 5.7, 12.1], [-3.8, 3.8, 13.25], [-1.9, 5.7, 13.25], [-1.9, 3.8, 14.4], [-3.8, 5.7, 16.87], [-3.8, 3.8, 18.02], [-1.9, 5.7, 18.02], [-1.9, 3.8, 19.17], [-3.8, 5.7, 21.64], [-3.8, 3.8, 22.79], [-1.9, 5.7, 22.79], [-1.9, 3.8, 23.94], [-3.72, 5.73, 26.49], [-3.82, 3.77, 27.52], [-1.92, 5.67, 27.77], [-2.02, 3.72, 28.84], [-7.6, 5.7, 7.19], [-3.8, 7.6, 8.35], [-5.7, 5.7, 8.35], [-5.7, 3.8, 9.5], [-7.59, 5.7, 12.1], [-3.8, 7.59, 13.25], [-5.7, 5.7, 13.25], [-1.9, 7.59, 14.4], [-7.59, 5.7, 16.87], [-3.8, 7.59, 18.02], [-5.7, 5.7, 18.02], [-1.9, 7.59, 19.17], [-7.59, 5.7, 21.64], [-3.8, 7.59, 22.79], [-5.7, 5.7, 22.79], [-1.9, 7.59, 23.94], [-7.55, 5.84, 26.64], [-3.67, 7.7, 27.62], [-5.57, 5.83, 27.63], [-5.59, 3.82, 28.86], [-0.0, 1.9, 7.19], [3.79, 3.8, 8.35], [1.89, 1.9, 8.35], [-9.5, 7.6, 9.5], [-0.0, 1.9, 12.1], [0.0, 0.0, 13.25], [1.9, 1.9, 13.25], [-9.49, 7.59, 14.4], [-0.0, 1.9, 16.87], [0.0, 0.0, 18.02], [1.9, 1.9, 18.02], [-9.49, 7.59, 19.17], [-0.0, 1.9, 21.64], [0.0, 0.0, 22.79], [1.9, 1.9, 22.79], [-9.49, 7.59, 23.94], [-0.01, 1.75, 26.65], [3.74, 3.78, 28.06], [1.87, 1.89, 27.91], [-9.45, 7.62, 29.23], [-0.0, 5.7, 7.19], [-0.01, 3.8, 8.35], [-1.9, 1.9, 8.35], [1.89, 3.8, 9.5], [-0.0, 5.7, 12.1], [-0.0, 3.8, 13.25], [-1.9, 1.9, 13.25], [1.9, 3.8, 14.4], [-0.0, 5.7, 16.87], [-0.0, 3.8, 18.02], [-1.9, 1.9, 18.02], [1.9, 3.8, 19.17], [-0.0, 5.7, 21.64], [-0.0, 3.8, 22.79], [-1.9, 1.9, 22.79], [1.9, 3.8, 23.94], [-0.1, 5.62, 26.48], [-0.15, 3.68, 27.63], [-2.02, 1.73, 27.57], [1.72, 3.81, 28.83], [-5.35, 9.88, 48.81], [-1.23, 7.06, 48.19], [-6.34, 4.54, 48.69], [-4.62, 6.97, 47.74], [-2.29, 5.7, 47.67], [-4.19, 8.91, 47.56], [-4.33, 4.15, 46.78], [-7.33, 6.64, 46.69], [-3.83, 5.99, 46.33], [-5.63, 8.8, 46.21], [-3.13, 7.83, 45.89], [-5.3, 6.16, 45.12], [-6.78, 7.76, 45.14], [-2.51, 5.15, 45.08], [-4.73, 3.48, 44.1], [-6.26, 4.61, 44.1], [-7.69, 6.2, 44.04], [-5.98, 8.27, 43.32], [-3.54, 7.31, 43.09], [-3.59, 2.68, 42.83], [-5.59, 5.56, 42.56], [-2.98, 4.25, 42.08], [-4.98, 7.14, 41.81], [-1.24, 6.3, 41.55], [-4.49, 9.14, 41.31], [-6.57, 7.44, 40.63], [-2.32, 5.23, 40.49], [-3.83, 6.38, 40.48], [-5.96, 4.73, 39.59], [-7.47, 5.88, 39.58], [-3.22, 3.67, 39.45], [-1.5, 5.76, 38.76], [-4.75, 8.6, 38.53], [-4.8, 3.97, 38.27], [-6.81, 6.86, 37.99], [-4.19, 5.54, 37.51], [-6.2, 8.43, 37.24], [-2.45, 7.59, 36.98], [-3.8, 2.84, 36.75], [-2.1, 4.91, 36.03], [-3.54, 6.5, 35.97], [-5.06, 7.63, 35.95], [-7.25, 5.95, 34.95], [-2.99, 3.34, 34.95], [-4.49, 4.95, 34.92], [-2.86, 7.05, 34.18], [-0.35, 6.08, 33.91], [-5.96, 5.08, 33.71], [-2.43, 4.42, 33.39], [-5.49, 6.89, 33.11], [-1.76, 5.95, 32.55], [-7.5, 5.26, 32.3], [-5.14, 4.09, 32.32], [-3.36, 6.43, 31.37], [-4.74, 7.73, 31.69], [-6.35, 8.89, 31.28], [0.34, 6.08, 48.81], [-6.93, 10.85, 48.19], [-0.64, 0.74, 48.69], [1.08, 3.17, 47.74], [-7.99, 9.5, 47.67], [1.5, 5.11, 47.56], [-10.02, 7.95, 46.78], [-1.63, 2.84, 46.69], [1.86, 2.19, 46.33], [0.06, 5.0, 46.21], [2.56, 4.04, 45.89], [0.4, 2.37, 45.12], [-1.09, 3.97, 45.14], [-8.21, 8.95, 45.08], [-10.43, 7.28, 44.1], [-0.57, 0.82, 44.1], [-2.0, 2.4, 44.04], [-0.29, 4.47, 43.32], [2.16, 3.51, 43.09], [-9.28, 6.47, 42.83], [0.1, 1.77, 42.56], [-8.67, 8.05, 42.08], [0.71, 3.34, 41.81], [-6.93, 10.1, 41.55], [1.21, 5.35, 41.31], [-0.87, 3.65, 40.63], [-8.02, 9.02, 40.49], [1.86, 2.58, 40.48], [-0.26, 0.93, 39.59], [-1.77, 2.09, 39.58], [-8.92, 7.46, 39.45], [-7.2, 9.56, 38.76], [0.94, 4.81, 38.53], [-10.5, 7.76, 38.27], [-1.12, 3.06, 37.99], [1.5, 1.75, 37.51], [-0.51, 4.64, 37.24], [3.24, 3.8, 36.98], [-9.5, 6.64, 36.75], [-7.79, 8.71, 36.04], [2.16, 2.71, 35.98], [0.63, 3.84, 35.95], [-1.55, 2.18, 34.96], [-8.68, 7.13, 34.96], [-10.17, 8.75, 34.93], [2.85, 3.28, 34.2], [-6.04, 9.89, 33.93], [-0.24, 1.32, 33.72], [-8.13, 8.21, 33.4], [0.23, 3.11, 33.11], [-7.46, 9.76, 32.58], [-1.79, 1.52, 32.34], [-10.83, 7.91, 32.33], [2.34, 2.64, 31.43], [0.99, 4.0, 31.71], [-0.62, 5.08, 31.25]], "relaxed_positions_A": [[-7.6, 9.5, 7.19], [-7.6, 7.6, 8.35], [-5.7, 9.5, 8.35], [-5.7, 7.6, 9.5], [-7.59, 9.49, 12.1], [-7.59, 7.59, 13.25], [-5.7, 9.49, 13.25], [-5.7, 7.59, 14.4], [-7.59, 9.49, 16.87], [-7.59, 7.59, 18.02], [-5.7, 9.49, 18.02], [-5.7, 7.59, 19.17], [-7.59, 9.49, 21.64], [-7.59, 7.59, 22.79], [-5.7, 9.49, 22.79], [-5.7, 7.59, 23.94], [-7.57, 9.53, 26.77], [-7.46, 7.67, 27.92], [-5.6, 9.57, 27.83], [-5.48, 7.62, 28.74], [-3.8, 5.7, 7.19], [-3.8, 3.8, 8.35], [-1.9, 5.7, 8.35], [-1.9, 3.8, 9.5], [-3.8, 5.7, 12.1], [-3.8, 3.8, 13.25], [-1.9, 5.7, 13.25], [-1.9, 3.8, 14.4], [-3.8, 5.7, 16.87], [-3.8, 3.8, 18.02], [-1.9, 5.7, 18.02], [-1.9, 3.8, 19.17], [-3.8, 5.7, 21.64], [-3.8, 3.8, 22.79], [-1.9, 5.7, 22.79], [-1.9, 3.8, 23.94], [-3.72, 5.73, 26.43], [-3.82, 3.78, 27.48], [-1.92, 5.68, 27.73], [-2.02, 3.74, 28.8], [-7.6, 5.7, 7.19], [-3.8, 7.6, 8.35], [-5.7, 5.7, 8.35], [-5.7, 3.8, 9.5], [-7.59, 5.7, 12.1], [-3.8, 7.59, 13.25], [-5.7, 5.7, 13.25], [-1.9, 7.59, 14.4], [-7.59, 5.7, 16.87], [-3.8, 7.59, 18.02], [-5.7, 5.7, 18.02], [-1.9, 7.59, 19.17], [-7.59, 5.7, 21.64], [-3.8, 7.59, 22.79], [-5.7, 5.7, 22.79], [-1.9, 7.59, 23.94], [-7.55, 5.86, 26.56], [-3.66, 7.71, 27.54], [-5.56, 5.84, 27.56], [-5.61, 3.84, 28.8], [-0.0, 1.9, 7.19], [3.79, 3.8, 8.35], [1.89, 1.9, 8.35], [-9.5, 7.6, 9.5], [0.0, 1.9, 12.1], [0.0, 0.0, 13.25], [1.9, 1.9, 13.25], [-9.49, 7.59, 14.4], [0.0, 1.9, 16.87], [0.0, 0.0, 18.02], [1.9, 1.9, 18.02], [-9.49, 7.59, 19.17], [0.0, 1.9, 21.64], [0.0, 0.0, 22.79], [1.9, 1.9, 22.79], [-9.49, 7.59, 23.94], [-0.04, 1.75, 26.58], [3.71, 3.78, 28.0], [1.84, 1.88, 27.84], [-9.46, 7.62, 29.16], [-0.0, 5.7, 7.19], [-0.01, 3.8, 8.35], [-1.9, 1.9, 8.35], [1.89, 3.8, 9.5], [0.0, 5.7, 12.1], [0.0, 3.8, 13.25], [-1.9, 1.9, 13.25], [1.9, 3.8, 14.4], [0.0, 5.7, 16.87], [0.0, 3.8, 18.02], [-1.9, 1.9, 18.02], [1.9, 3.8, 19.17], [0.0, 5.7, 21.64], [0.0, 3.8, 22.79], [-1.9, 1.9, 22.79], [1.9, 3.8, 23.94], [-0.11, 5.64, 26.43], [-0.16, 3.67, 27.57], [-2.04, 1.73, 27.53], [1.68, 3.8, 28.76], [-5.36, 9.87, 48.76], [-1.23, 7.05, 48.14], [-6.34, 4.53, 48.64], [-4.62, 6.96, 47.69], [-2.3, 5.7, 47.63], [-4.19, 8.9, 47.51], [-4.33, 4.14, 46.73], [-7.33, 6.63, 46.64], [-3.83, 5.98, 46.28], [-5.63, 8.79, 46.17], [-3.13, 7.82, 45.84], [-5.3, 6.16, 45.07], [-6.79, 7.75, 45.09], [-2.51, 5.14, 45.04], [-4.73, 3.47, 44.06], [-6.26, 4.6, 44.05], [-7.69, 6.19, 44.0], [-5.98, 8.26, 43.28], [-3.54, 7.3, 43.04], [-3.59, 2.67, 42.78], [-5.6, 5.55, 42.51], [-2.98, 4.24, 42.03], [-4.99, 7.13, 41.76], [-1.24, 6.29, 41.5], [-4.49, 9.13, 41.26], [-6.57, 7.43, 40.58], [-2.32, 5.22, 40.45], [-3.83, 6.37, 40.43], [-5.96, 4.72, 39.54], [-7.47, 5.87, 39.53], [-3.22, 3.66, 39.4], [-1.5, 5.75, 38.71], [-4.75, 8.59, 38.48], [-4.81, 3.96, 38.22], [-6.81, 6.85, 37.94], [-4.19, 5.53, 37.47], [-6.2, 8.42, 37.2], [-2.46, 7.58, 36.94], [-3.81, 2.83, 36.7], [-2.1, 4.91, 35.99], [-3.54, 6.49, 35.91], [-5.07, 7.63, 35.89], [-7.25, 5.93, 34.9], [-2.98, 3.33, 34.9], [-4.49, 4.95, 34.87], [-2.86, 7.04, 34.13], [-0.34, 6.1, 33.85], [-5.96, 5.08, 33.65], [-2.42, 4.42, 33.35], [-5.48, 6.88, 33.06], [-1.76, 5.95, 32.49], [-7.49, 5.26, 32.22], [-5.13, 4.09, 32.26], [-3.35, 6.42, 31.32], [-4.74, 7.72, 31.63], [-6.35, 8.89, 31.24], [0.34, 6.07, 48.76], [-6.93, 10.84, 48.14], [-0.65, 0.73, 48.64], [1.08, 3.16, 47.69], [-7.99, 9.49, 47.63], [1.5, 5.1, 47.51], [-10.02, 7.94, 46.73], [-1.63, 2.83, 46.64], [1.86, 2.18, 46.28], [0.06, 4.99, 46.17], [2.56, 4.03, 45.84], [0.39, 2.36, 45.07], [-1.09, 3.96, 45.09], [-8.21, 8.94, 45.04], [-10.43, 7.27, 44.06], [-0.57, 0.81, 44.05], [-2.0, 2.39, 44.0], [-0.29, 4.46, 43.28], [2.16, 3.5, 43.04], [-9.28, 6.46, 42.78], [0.1, 1.76, 42.51], [-8.67, 8.04, 42.03], [0.71, 3.34, 41.76], [-6.94, 10.09, 41.5], [1.21, 5.34, 41.26], [-0.87, 3.64, 40.58], [-8.02, 9.01, 40.45], [1.86, 2.57, 40.43], [-0.26, 0.92, 39.54], [-1.77, 2.08, 39.53], [-8.92, 7.45, 39.4], [-7.2, 9.55, 38.71], [0.94, 4.8, 38.48], [-10.5, 7.76, 38.22], [-1.12, 3.05, 37.94], [1.5, 1.74, 37.47], [-0.51, 4.63, 37.2], [3.24, 3.79, 36.94], [-9.5, 6.63, 36.7], [-7.79, 8.71, 36.0], [2.16, 2.7, 35.92], [0.63, 3.84, 35.89], [-1.55, 2.16, 34.9], [-8.66, 7.13, 34.92], [-10.18, 8.75, 34.89], [2.85, 3.27, 34.15], [-6.04, 9.9, 33.88], [-0.23, 1.32, 33.67], [-8.11, 8.21, 33.38], [0.23, 3.1, 33.06], [-7.46, 9.76, 32.53], [-1.78, 1.52, 32.26], [-10.82, 7.91, 32.27], [2.36, 2.63, 31.38], [1.0, 3.99, 31.65], [-0.61, 5.08, 31.19]], "largest_force_eV_per_A": 0.044}, "notes_on_the_results": {"warnings": ["r²SCAN all but closes SnO's gap, so its edges are less sure."]}, "run_times": ["structure search with the learned potential PET-MAD and D3 (212 atoms): 423 s on 16 vCPUs (AMD EPYC).", "r²SCAN+rVV10 potentials and edges of a bulk crystal in our DFT code, 2 runs (4 to 14 atoms): 7 to 9 s each on 16 vCPUs (Intel Xeon).", "HSE06 band edges of a bulk crystal in our DFT code, 2 runs (4 to 14 atoms): 8 to 10 s each on 16 vCPUs (AMD EPYC).", "r²SCAN+rVV10 relaxation of a slab in our DFT code, 3 runs (100 to 212 atoms): 73 to 1,063 s each on 16 vCPUs (AMD EPYC, Intel Xeon).", "r²SCAN+rVV10 single point of a slab in our DFT code, 3 runs (100 to 212 atoms): 51 to 199 s each on 16 vCPUs (AMD EPYC, Intel Xeon)."]}